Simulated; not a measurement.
{"formula": "BaCa4", "space_group": "R-3m", "property": "Bader charges", "method": {"name": "r²SCAN, with Bader's analysis of the density", "program": "our DFT code", "known_error": "In our tests on over 100 crystals, our DFT code's and VASP's mean charges of an element differed by 0.01 e in the median, and by about 0.3 e at most, in perchlorates, where our DFT code's match a calculation with all the electrons."}, "notes": ["Sites are numbered by element in the order of the structure's list, and are given only where an element's atoms differ by 0.05 e or more.", "A Bader charge is not an oxidation state: in a salt it's usually smaller, and in an alloy it also counts how the atoms share the space.", "Our own script averages the atoms' charges, and gives any maximum of the density on a bond between two like atoms of a non-metal or metalloid to those atoms."], "caution": "Some of these results are doubtful; see the notes after them.", "structure": {"cell": {"a": 4.027, "c": 50.166}, "sites": [["Ba", "3a", 0, 0, 0], ["Ca", "6c", 0, 0, 0.1988], ["Ca", "6c", 0, 0, 0.4039]], "relaxed_in": "r²SCAN", "starting_structure": "a guess, made by putting other elements into another crystal's structure, and relaxing or resizing it with learned potentials"}, "values": {"mean_charges_e": null}, "ground_state": {"method": "r²SCAN", "program": "our DFT code", "energy_above_hull_meV_per_atom": 21, "magnetic_order": "antiferromagnetic"}, "notes_on_the_results": {"notes": ["A run for this analysis departs from the ground state's: a moment differs by 0.26 μB. So one of the two isn't converged, or they are in different states. For that reason its figures, which follow, don't count as the crystal's values.", "Bader charges, in e, as each element's mean: Ba +0.19 and Ca −0.05.", "Where an element's atoms differ, their charges by site are: Ca1 +0.09 and Ca2 −0.19.", "The atoms' regions have mean volumes, in Å³, of: Ba 48.9 and Ca 46.5.", "The remaining notes are on the crystal's structure and ground state.", "Only some starts reach its moments, and DFT often gives such a metal moments that the real one lacks, so this one's may not be real."]}, "run_times": {"this_property": ["Our DFT code, r²SCAN single point with Bader charges, 2 runs (10 atoms, 256 k-points, spin-polarised): 72 to 88 s each on 16 vCPUs (AMD EPYC)."]}}